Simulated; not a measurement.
{"formula": "LuMo2O7F", "space_group": "P2/c", "property": "orbital make-up of the electronic states", "method": {"name": "r²SCAN, with Löwdin's projections of the states", "program": "our DFT code", "known_error": "In our tests on 61 crystals, our DFT code and VASP agreed within 0.05 eV on a centre and 1 point on a share nine times in ten, but another choice of orbitals often changes a share by 10 to 60% of itself, and typically moves a centre by 0.1 eV, or by 0.3 for an early metal's d and 0.7 for a metal's p."}, "notes": ["Our DFT code projects the states on free atoms' orbitals, made orthogonal by Löwdin's method, and our own script averages over energy, so counts and shares are approximate.", "A shell's centre is the mean energy of the middle 80% of its filled states, over all its element's atoms, and its marks are the means around their 10% and 90% points. Its count includes its share of the bonds, so a formally empty shell has one too.", "What a shell has below the lowest energy that is counted, as in the 2s bands of N, O and F, is left out, so its count can be short.", "Energies are from the valence-band top, and states are counted down to −12 eV. A shell may have gaps between its marks, so its centre is a mean and needn't be a level. Weight in a distant band can pull a mark far out, and the centre too.", "The shares of the highest filled and the lowest empty state are means over any states that are degenerate with them. Those within 0.3 eV can differ, since a flatter band nearby can outweigh that state.", "The rest of the states lies in shells that aren't named, such as most elements' outer s, or in no orbital, as between the atoms. Most metals' empty p shells aren't projected on, so their neighbours' counts and shares take in part of that weight.", "The d shell of Lu is wide enough to take in part of the neighbours' states, so its weight in the filled states can be too high.", "r²SCAN puts Lu's filled 4f levels too high, so their centre is too shallow.", "These states are calculated without spin–orbit coupling, which would split Lu 4f.", "The remaining notes are on the crystal's structure and ground state.", "In a wide-gap oxide of Ti, V, Nb, Ta, Mo or W, the gap in r²SCAN is typically 0 to 15% below the measured edge of absorption, by our tests."], "structure": {"cell": {"a": 4.217, "b": 6.488, "c": 11.307, "beta": 90.44}, "sites": [["Lu", "2e", 0, 0.2064, 0.25], ["Mo", "4g", 0.0981, 0.3263, 0.5938], ["O", "2e", 0, 0.5613, 0.25], ["O", "4g", 0.0007, 0.3488, 0.0664], ["O", "4g", 0.0173, 0.071, 0.6294], ["O", "4g", 0.4979, 0.3392, 0.9033], ["F", "2f", 0.5, 0.206, 0.25]], "relaxed_in": "r²SCAN", "starting_structure": "a guess, made by putting other elements into another crystal's structure, and relaxing or resizing it with learned potentials"}, "values": {"filled_shells": {"Lu 5d": {"electrons_per_atom": 1.0, "centre_eV": -3.27, "lower_mark_eV": -4.9, "upper_mark_eV": -1.1}, "Lu 4f": {"electrons_per_atom": 14.0, "centre_eV": -1.31, "lower_mark_eV": -1.8, "upper_mark_eV": -0.9}, "Mo 4d": {"electrons_per_atom": 3.3, "centre_eV": -3.89, "lower_mark_eV": -5.1, "upper_mark_eV": -2.2}, "O 2p": {"electrons_per_atom": 4.7, "centre_eV": -2.19, "lower_mark_eV": -4.7, "upper_mark_eV": -0.5}, "F 2p": {"electrons_per_atom": 5.6, "centre_eV": -3.18, "lower_mark_eV": -4.4, "upper_mark_eV": -2.0}}, "shares_within_0.3_eV_of_the_valence_band_top_percent": {"O 2p": 96, "Lu 4f": 2, "F 2p": 1, "the rest": 1}, "shares_within_0.3_eV_of_the_conduction_band_bottom_percent": {"Mo 4d": 64, "O 2p": 27, "Lu 5d": 3, "the rest": 6}, "shares_of_the_highest_filled_state_percent": {"O 2p": 98, "Lu 4f": 1, "the rest": 1}, "shares_of_the_lowest_empty_state_percent": {"Mo 4d": 64, "O 2p": 29, "Lu 5d": 2, "the rest": 5}}, "ground_state": {"method": "r²SCAN", "program": "our DFT code", "energy_above_hull_meV_per_atom": 0, "magnetic_order": "none"}, "run_times": {"this_property": ["Our DFT code, r²SCAN single point with density of states (22 atoms, 72 k-points, 585-point k-mesh for the density of states): 35 s on 16 vCPUs (AMD EPYC)."]}}